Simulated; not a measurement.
{"formula": "LiLu(CN2)2", "space_group": "Pbcn", "property": "Bader charges", "method": {"name": "r²SCAN, with Bader's analysis of the density", "program": "our DFT code", "known_error": "In our tests on over 100 crystals, our DFT code's and VASP's mean charges of an element differed by 0.01 e in the median, and by about 0.3 e at most, in perchlorates, where our DFT code's match a calculation with all the electrons."}, "notes": ["A Bader charge is not an oxidation state: in a salt it's usually smaller, and in an alloy it also counts how the atoms share the space.", "Our own script averages the atoms' charges, and gives any maximum of the density on a bond between two like atoms of a non-metal or metalloid to those atoms.", "The remaining notes are on the crystal's structure and ground state.", "The gap in r²SCAN is typically 20 to 30% too narrow, by our tests."], "structure": {"cell": {"a": 9.75, "b": 6.888, "c": 5.961}, "sites": [["Li", "4c", 0, 0.1054, 0.25], ["Lu", "4c", 0, 0.6368, 0.25], ["C", "8d", 0.2481, 0.1146, 0.5809], ["N", "8d", 0.1239, 0.1228, 0.5893], ["N", "8d", 0.1255, 0.3947, 0.0721]], "relaxed_in": "r²SCAN", "starting_structure": "a guess, made by putting other elements into another crystal's structure, and relaxing or resizing it with learned potentials"}, "values": {"mean_charges_e": {"Li": 0.92, "Lu": 2.19, "C": 1.79, "N": -1.67}, "mean_basin_volumes_Å3": {"Li": 3.7, "Lu": 12.3, "C": 6.6, "N": 17.7}}, "ground_state": {"method": "r²SCAN", "program": "our DFT code", "energy_above_hull_meV_per_atom": 0, "magnetic_order": "none"}, "notes_on_the_results": {"notes": ["The remaining notes are on the crystal's structure and ground state.", "An estimate puts this formula's other structure higher. It rests on a stored DFT result in VASP's r²SCAN, shifted by a fit to the scale of our DFT code's r²SCAN. Only the shift depends on a structure that a learned potential relaxed."]}, "run_times": {"this_property": ["Our DFT code, r²SCAN single point with Bader charges (32 atoms, 96 k-points): 22 s on 16 vCPUs (Intel Xeon)."]}}